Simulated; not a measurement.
{"series": "Diffusion of Sn in place of Si, with one Si vacancy, along grain boundaries of WSi2 (C11b)", "what_changes": "the boundary", "about": "These values are gathered from the members' own records, and the series may have further members that aren't given here. A pair of members is compared in the methods that have both. The methods disagree on it if two put it in opposite orders, each by more than any stated margin, and it's otherwise too close to tell if one is within that margin. Signs are counted likewise. A percentage is null where the mean size is within the margin. Agreement between methods doesn't show that they're right.", "quantities": [{"quantity": "migration barrier in the easiest direction, in eV", "methods_and_checks": ["r²SCAN forms and saddles in the DFT code, from a learned potential's search, with the other methods as single points on those structures, scaled to their own lattices. They're at 0 K, with one defect in a small periodic cell. Each migration barrier counts from the lowest state in its own cell, so a boundary that binds the mover can have a higher one than the crystal and still carry more. A migration barrier leaves out the cost of forming the defect. Antisites weren't sought beside a guest, while one of the host's own defects stands for any small group that was found with that atom less or more. Too few measurements could be compared to pass or fail our migration barriers in conducting compounds. The mean error of r²SCAN was 1.56 eV for 3 loosely measured activation energies of guests in films of TiN (205% of their size, with all of ours too high). Such measurements disagree widely, and a film may have open gaps between its grains."], "members": [{"member": "(211) twin boundary", "r²SCAN": 2.27, "PBEsol": 2.42, "RPBE": 2.23}, {"member": "(112)[1-10] symmetric tilt boundary", "r²SCAN": 3.03, "PBEsol": 3.08, "RPBE": 2.85}, {"member": "(114)[1-10] symmetric tilt boundary", "r²SCAN": 2.86, "PBEsol": 2.92, "RPBE": 2.74}], "agreement": {"margin": 0.05, "all methods": {"on_each_member's_sign": {"agree": 3, "disagree": 0}, "on_each_pair's_order": {"agree": 3, "disagree": 0}}, "PBEsol against r²SCAN": {"on_each_member's_sign": {"agree": 3, "disagree": 0}, "on_each_pair's_order": {"agree": 3, "disagree": 0}, "mean_difference": 0.0867, "mean_absolute_difference_as_percent_of_the_mean_size": 3.2, "mean_absolute_difference_in_changes_between_members_as_percent_of_their_mean_size": 13.2}, "RPBE against r²SCAN": {"on_each_member's_sign": {"agree": 3, "disagree": 0}, "on_each_pair's_order": {"agree": 3, "disagree": 0}, "mean_difference": -0.113, "mean_absolute_difference_as_percent_of_the_mean_size": 4.2, "mean_absolute_difference_in_changes_between_members_as_percent_of_their_mean_size": 18.4}}}, {"quantity": "segregation energy of the lowest state, in eV (negative where it's bound)", "methods_and_checks": [{"for": ["(211) twin boundary", "(114)[1-10] symmetric tilt boundary"], "about": "r²SCAN forms and saddles in the DFT code, from a learned potential's search, with the other methods as single points on those structures, scaled to their own lattices. They're at 0 K, with one defect in a small periodic cell. Each migration barrier counts from the lowest state in its own cell, so a boundary that binds the mover can have a higher one than the crystal and still carry more. A migration barrier leaves out the cost of forming the defect. Antisites weren't sought beside a guest, while one of the host's own defects stands for any small group that was found with that atom less or more. Too few measurements could be compared to pass or fail our migration barriers in conducting compounds. The mean error of r²SCAN was 1.56 eV for 3 loosely measured activation energies of guests in films of TiN (205% of their size, with all of ours too high). Such measurements disagree widely, and a film may have open gaps between its grains. The perfect crystal's energy, from which a segregation energy counts, is corrected to a cell of 432 sites, by a method's own change there, or else by that of r²SCAN (or RPBE, for RPBE+D4). In MoSi2 and WSi2 a defect's energy can converge slowly with the cell's size. So a weak binding's sign may differ at a lower coverage. "}, {"for": ["(112)[1-10] symmetric tilt boundary"], "about": "r²SCAN forms and saddles in the DFT code, from a learned potential's search, with the other methods as single points on those structures, scaled to their own lattices. They're at 0 K, with one defect in a small periodic cell. Each migration barrier counts from the lowest state in its own cell, so a boundary that binds the mover can have a higher one than the crystal and still carry more. A migration barrier leaves out the cost of forming the defect. Antisites weren't sought beside a guest, while one of the host's own defects stands for any small group that was found with that atom less or more. Too few measurements could be compared to pass or fail our migration barriers in conducting compounds. The mean error of r²SCAN was 1.56 eV for 3 loosely measured activation energies of guests in films of TiN (205% of their size, with all of ours too high). Such measurements disagree widely, and a film may have open gaps between its grains. In MoSi2 and WSi2 a defect's energy can converge slowly with the cell's size. So a weak binding's sign may differ at a lower coverage. For Si sites at this twin the two cells' errors mostly cancel, so the perfect crystal's usual cell is kept. "}], "members": [{"member": "(211) twin boundary", "r²SCAN": -1.57, "PBEsol": -1.62, "RPBE": -1.48}, {"member": "(112)[1-10] symmetric tilt boundary", "r²SCAN": -3.17, "PBEsol": -3.32, "RPBE": -3.04}, {"member": "(114)[1-10] symmetric tilt boundary", "r²SCAN": -3.0, "PBEsol": -3.04, "RPBE": -2.81}], "agreement": {"margin": 0.05, "all methods": {"on_each_member's_sign": {"agree": 3, "disagree": 0}, "on_each_pair's_order": {"agree": 3, "disagree": 0}}, "PBEsol against r²SCAN": {"on_each_member's_sign": {"agree": 3, "disagree": 0}, "on_each_pair's_order": {"agree": 3, "disagree": 0}, "mean_difference": -0.08, "mean_absolute_difference_as_percent_of_the_mean_size": 3.1, "mean_absolute_difference_in_changes_between_members_as_percent_of_their_mean_size": 6.9}, "RPBE against r²SCAN": {"on_each_member's_sign": {"agree": 3, "disagree": 0}, "on_each_pair's_order": {"agree": 3, "disagree": 0}, "mean_difference": 0.137, "mean_absolute_difference_as_percent_of_the_mean_size": 5.3, "mean_absolute_difference_in_changes_between_members_as_percent_of_their_mean_size": 6.2}}}, {"quantity": "migration barrier in the easiest direction less the perfect crystal's, in eV", "methods_and_checks": ["r²SCAN forms and saddles in the DFT code, from a learned potential's search, with the other methods as single points on those structures, scaled to their own lattices. They're at 0 K, with one defect in a small periodic cell. Each migration barrier counts from the lowest state in its own cell, so a boundary that binds the mover can have a higher one than the crystal and still carry more. A migration barrier leaves out the cost of forming the defect. Antisites weren't sought beside a guest, while one of the host's own defects stands for any small group that was found with that atom less or more. Too few measurements could be compared to pass or fail our migration barriers in conducting compounds. The mean error of r²SCAN was 1.56 eV for 3 loosely measured activation energies of guests in films of TiN (205% of their size, with all of ours too high). Such measurements disagree widely, and a film may have open gaps between its grains."], "members": [{"member": "(211) twin boundary", "r²SCAN": 1.33, "PBEsol": 1.47, "RPBE": 1.36}, {"member": "(112)[1-10] symmetric tilt boundary", "r²SCAN": 2.08, "PBEsol": 2.13, "RPBE": 1.98}, {"member": "(114)[1-10] symmetric tilt boundary", "r²SCAN": 1.92, "PBEsol": 1.98, "RPBE": 1.86}], "agreement": {"margin": 0.05, "all methods": {"on_each_member's_sign": {"agree": 3, "disagree": 0}, "on_each_pair's_order": {"agree": 3, "disagree": 0}}, "PBEsol against r²SCAN": {"on_each_member's_sign": {"agree": 3, "disagree": 0}, "on_each_pair's_order": {"agree": 3, "disagree": 0}, "mean_difference": 0.0833, "mean_absolute_difference_as_percent_of_the_mean_size": 4.7, "mean_absolute_difference_in_changes_between_members_as_percent_of_their_mean_size": 12.0}, "RPBE against r²SCAN": {"on_each_member's_sign": {"agree": 3, "disagree": 0}, "on_each_pair's_order": {"agree": 3, "disagree": 0}, "mean_difference": -0.0433, "mean_absolute_difference_as_percent_of_the_mean_size": 3.6, "mean_absolute_difference_in_changes_between_members_as_percent_of_their_mean_size": 17.3}}}, {"quantity": "activation energy of that mover's dilute flux in the easiest direction less the perfect crystal's, in eV (with the segregation energy counted)", "methods_and_checks": [{"for": ["(112)[1-10] symmetric tilt boundary"], "about": "r²SCAN forms and saddles in the DFT code, from a learned potential's search, with the other methods as single points on those structures, scaled to their own lattices. They're at 0 K, with one defect in a small periodic cell. Each migration barrier counts from the lowest state in its own cell, so a boundary that binds the mover can have a higher one than the crystal and still carry more. A migration barrier leaves out the cost of forming the defect. Antisites weren't sought beside a guest, while one of the host's own defects stands for any small group that was found with that atom less or more. Too few measurements could be compared to pass or fail our migration barriers in conducting compounds. The mean error of r²SCAN was 1.56 eV for 3 loosely measured activation energies of guests in films of TiN (205% of their size, with all of ours too high). Such measurements disagree widely, and a film may have open gaps between its grains. In MoSi2 and WSi2 a defect's energy can converge slowly with the cell's size. So a weak binding's sign may differ at a lower coverage. For Si sites at this twin the two cells' errors mostly cancel, so the perfect crystal's usual cell is kept. "}, {"for": ["(114)[1-10] symmetric tilt boundary"], "about": "r²SCAN forms and saddles in the DFT code, from a learned potential's search, with the other methods as single points on those structures, scaled to their own lattices. They're at 0 K, with one defect in a small periodic cell. Each migration barrier counts from the lowest state in its own cell, so a boundary that binds the mover can have a higher one than the crystal and still carry more. A migration barrier leaves out the cost of forming the defect. Antisites weren't sought beside a guest, while one of the host's own defects stands for any small group that was found with that atom less or more. Too few measurements could be compared to pass or fail our migration barriers in conducting compounds. The mean error of r²SCAN was 1.56 eV for 3 loosely measured activation energies of guests in films of TiN (205% of their size, with all of ours too high). Such measurements disagree widely, and a film may have open gaps between its grains. The perfect crystal's energy, from which a segregation energy counts, is corrected to a cell of 432 sites, by a method's own change there, or else by that of r²SCAN (or RPBE, for RPBE+D4). In MoSi2 and WSi2 a defect's energy can converge slowly with the cell's size. So a weak binding's sign may differ at a lower coverage. "}], "members": [{"member": "(112)[1-10] symmetric tilt boundary", "r²SCAN": -1.08, "PBEsol": -1.18, "RPBE": -1.05}, {"member": "(114)[1-10] symmetric tilt boundary", "r²SCAN": -1.09, "PBEsol": -1.06, "RPBE": -0.94}], "agreement": {"margin": 0.05, "all methods": {"on_each_member's_sign": {"agree": 2, "disagree": 0}, "on_each_pair's_order": {"agree": 0, "disagree": 0, "too_close_to_tell": 1}}, "PBEsol against r²SCAN": {"on_each_member's_sign": {"agree": 2, "disagree": 0}, "on_each_pair's_order": {"agree": 0, "disagree": 0, "too_close_to_tell": 1}, "mean_difference": -0.035, "mean_absolute_difference_as_percent_of_the_mean_size": 6.0, "mean_absolute_difference_in_changes_between_members_as_percent_of_their_mean_size": null}, "RPBE against r²SCAN": {"on_each_member's_sign": {"agree": 2, "disagree": 0}, "on_each_pair's_order": {"agree": 0, "disagree": 0, "too_close_to_tell": 1}, "mean_difference": 0.09, "mean_absolute_difference_as_percent_of_the_mean_size": 8.3, "mean_absolute_difference_in_changes_between_members_as_percent_of_their_mean_size": null}}}]}